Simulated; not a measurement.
{"material": "Fd-3m CoAl₂O₄(111) on R-3m MgB₉N(0001)", "family": "junctions of semiconductors and insulators", "design": {"substrate": "MgB9N", "film": "CoAl2O4", "fit": 1}, "method": "One abrupt interface between two stoichiometric slabs in vacuum, at 0 K, with the film strained to the substrate. Indices are on the axes of each space group's standard setting. Each crystal was relaxed beforehand in r²SCAN+rVV10 in VASP. The learned potential PET-MAD ranked its faces and endings, and with D3 chose the arrangement, and but for magnetic metals and some other magnets set the film's thinning and inner displacements and each slab's far face, which DFT holds as they are. r²SCAN+rVV10 in our DFT code (PAW, 480 eV, dipole correction) relaxed up to 6 Å on each side of the interface, and the same atoms of each slab alone, for up to three pairs of endings. The values are those of the pair with the highest work of separation less the cost of its two cuts, which is the potential's less what the bare slabs gain in DFT. Band edges are those of the unstrained bulk crystals in HSE06, plus any spin–orbit shift from r²SCAN in VASP, lined up by the atoms' potentials in each slab's middle, and followed to the interface along any field there.", "check_against_measurements": {"summary": "The valence offsets were compared with published measurements on 103 pairs, whatever face was measured, and the conduction offsets on 40, many of them derived from measured gaps. They were 0.91 and 0.93 eV off (root mean square). Half of the valence offsets were within 0.38 eV, but 19 missed by over 1 eV, and the worst by 3.9 eV. Sorted afterwards, those with a face that is said to be made neutral by a partly filled plane, or with a warning of a field, did no better than predicting no change, and those with a gap of over 6 eV were about 1.2 eV off. The work and the dipole are unchecked. About a fifth of the library was added after this comparison: most of its magnets, ordered alloys and semimetals, every crystal of over 24 atoms, and those with Pr, Nd or a noble gas.", "properties": {"valence offset": {"bar": "missed, with a mean error in a change of 0.92 eV, against a bar of 0.35 and 1.76 for predicting no change", "least_change_taken_as_resolved": "0.95 eV"}, "conduction offset": {"bar": "missed, with a mean error in a change of 0.70 eV, against a bar of 0.35 and 1.42 for predicting no change", "least_change_taken_as_resolved": "0.95 eV"}}}, "known_limit": "Our DFT code often warns that a k-mesh, which is shifted off Γ, lacks the crystal's symmetry. For 107 bulk crystals with that warning, the HSE06 gaps were within 0.1 eV of VASP's. Its effect on the slabs is untested.", "warnings": ["HSE06 can miss a magnet's gap by over 1 eV. It makes those of iron(III)'s and chromium(III)'s oxides too wide, and those of manganese(II)'s compounds too narrow.", "Nothing tests how far the two crystals would react in time, or whether this interface could be grown. Other faces, endings or oxygen contents can give very different values."], "caution": "Some of these results are doubtful; see the notes after them.", "substrate": {"formula": "MgB9N", "space_group": "R-3m", "lattice_lengths_A": [5.476, 5.476, 19.963], "face": "(0001)", "cells_in_the_ending": 1, "outer_planes_before_relaxing": "MgB₃, B₃ at 1.4 Å, N at 2.1 Å, B₃ at 2.4 Å", "on_the_relaxed_bare_face": "each element's outermost atom lies at a depth of 0.0 Å for B, 0.2 Å for Mg and 2.1 Å for N", "hse06_gap_eV": 2.35, "r2scan_rvv10_gap_without_spin_orbit_coupling_eV": 1.86, "spin_orbit_coupling_included": false, "bare_ionisation_energy_eV": 5.35, "bare_electron_affinity_eV": 2.99}, "film": {"formula": "CoAl2O4", "space_group": "Fd-3m", "lattice_lengths_A": [8.068, 8.068, 8.068], "face": "(111)", "cells_in_the_ending": 2, "outer_planes_before_relaxing": "O, Al at 1.2 Å, Co₂ at 1.8 Å, O₇ at 2.5 Å", "on_the_relaxed_bare_face": "each element's outermost atom lies at a depth of 0.0 Å for O, 1.1 Å for Co and 1.3 Å for Al", "space_group_note": "The group is that without the spins. The cell was relaxed in a magnetic order of lower symmetry.", "note": "The lattice lengths are the unstrained crystal's, and the bare levels the strained film's.", "hse06_gap_eV": 5.09, "r2scan_rvv10_gap_without_spin_orbit_coupling_eV": 2.26, "spin_orbit_coupling_included": false, "bare_ionisation_energy_eV": 7.21, "bare_electron_affinity_eV": 2.13}, "fit": "2 cells of CoAl₂O₄(111) on 2 of MgB₉N(0001), with [10-1] along [1-210], in 51.9 Å² and 244 atoms; the film is strained by −4.0% and −4.0% in the plane and +2.2% along its normal", "values": {"valence_offset_eV": -1.39, "conduction_offset_eV": 1.35, "work_of_separation_J_per_m2": 2.17, "shortest_distance_across_A": 1.47, "interface_dipole_eV": 0.48, "alignment": "straddling (type I), with the lower conduction edge in MgB₉N and the higher valence edge in MgB₉N"}, "standard_errors": {}, "definitions": {"valence_offset_eV": "The film's valence edge less the substrate's.", "conduction_offset_eV": "The film's conduction edge less the substrate's.", "work_of_separation_J_per_m2": "The energy to part the interface into two relaxed slabs, with the film still strained.", "shortest_distance_across_A": "The shortest distance between an atom of the substrate and one of the film.", "interface_dipole_eV": "How far joining raises the film's levels against the substrate's, from where a common vacuum level puts them."}, "search": ["the learned potential PET-MAD, with D3's dispersion, relaxed 32 placings of 2 pairs of endings, and has a work of separation of 2.10 J/m² for this one", "MgB₉N ends, before relaxing and in one cell of its face, in MgB₃, B₃ at 1.4 Å, N at 2.1 Å, B₃ at 2.4 Å", "CoAl₂O₄(111) is made neutral by a partly filled outer plane, and ends, before relaxing and in 2 cells of its face, in O, Al at 1.2 Å, Co₂ at 1.8 Å, O₇ at 2.5 Å", "the potential has no spin, and was given Zn in place of Co"], "other_endings": ["in the same DFT with CoAl₂O₄ ending in O, Co at 0.6 Å, Al at 1.2 Å, Co at 1.8 Å, which ranks 0.11 J/m² behind: valence offset −1.43 eV, conduction offset +1.30 eV, dipole +0.44 eV and work of separation 2.06 J/m², with a bare ionisation energy of 7.22 eV for CoAl₂O₄ and O–B nearest across (its joined cell's furthest atom, of Co, moved 2.64 Å; less sure, for next to no gap in the joined cell, states deep in a bare slab's gap, a rearranged joined cell, a rearranged bare slab and the start of a reaction or of mixing)"], "bonding": "shortest distance across 1.47 Å (O–B, the film's atom first); contacts within 1.17 times their covalent radii and 0.7 Å of both atoms' shortest: O–B 3.9 per nm² at 1.47–1.66 Å, Co–B 5.8 per nm² at 1.96–2.14 Å, O–Mg 3.9 per nm² at 2.04–2.38 Å, Al–B 1.9 per nm² at 2.13 Å", "magnetism": ["bulk CoAl₂O₄ is antiferromagnetic, with 2.6 µB on Co, which came lowest from 2 collinear starts in VASP's r²SCAN before it was relaxed, by 16 meV for each magnetic atom; longer and non-collinear orders weren't tried, and the real crystal's may differ", "in our DFT code's spheres, which differ from VASP's, its magnetic atoms nearest the interface have 1.9 to 2.2 µB on Co, against 2.3 µB on Co at the bare face; inside the slab they have 2.4 µB on Co", "CoAl₂O₄'s cells are counted as magnetic ones, and its slab's moments needn't cancel", "with spins started as in the bulk, the joined cell has 1.9 µB, and its parts 0.0"], "moments_of_the_structures_atoms_bohr_magnetons": [0.0, 0.07, 0.07, 0.07, 0.03, 0.03, 0.03, 0.0, 0.01, 0.01, 0.01, 0.0, 0.01, 0.0, 0.01, 0.01, 0.01, 0.01, 0.0, 0.0, 0.0, 0.0, -0.0, 0.0, 0.0, 0.0, 0.0, 0.0, 0.0, 0.0, 0.0, 0.0, 0.0, 0.0, 0.0, 0.0, 0.0, -0.0, 0.0, 0.0, -0.0, -0.0, -0.0, 0.0, -0.0, -0.0, -0.0, -0.0, -0.0, -0.0, -0.0, -0.01, -0.0, -0.0, -0.0, -0.0, -0.0, -0.01, -0.0, -0.01, -0.03, -0.02, -0.1, -0.03, -0.03, -0.01, 0.0, 0.07, 0.07, 0.07, 0.03, 0.03, 0.03, 0.0, 0.01, 0.01, 0.01, 0.0, 0.01, 0.0, 0.01, 0.01, 0.01, 0.01, 0.0, 0.0, 0.0, 0.0, -0.0, 0.0, 0.0, 0.0, 0.0, 0.0, 0.0, 0.0, 0.0, 0.0, 0.0, 0.0, 0.0, 0.0, 0.0, 0.0, 0.0, 0.0, -0.0, -0.0, -0.0, 0.0, -0.0, -0.0, -0.0, -0.0, -0.01, -0.0, -0.0, -0.01, -0.0, -0.0, -0.0, -0.0, -0.01, -0.0, -0.01, -0.01, -0.0, -0.01, -0.01, -0.01, 0.0, -0.01, 0.09, 0.0, 2.31, 2.32, 0.05, 0.07, 0.07, 0.12, 0.07, 0.02, -0.01, -0.0, -0.0, 0.0, 0.0, 0.0, 0.0, 0.04, 0.05, -0.06, -0.06, -0.06, -0.07, -0.06, -0.06, -2.35, -2.35, -0.0, -0.0, 2.38, 2.37, 0.06, 0.06, 0.06, 0.06, 0.06, 0.06, -0.05, -0.05, -0.0, -0.0, -0.0, -0.0, -0.0, -0.0, 0.05, 0.05, -0.06, -0.06, -0.06, -0.06, -0.06, -0.06, -2.36, -2.36, -0.0, 0.0, 2.36, 2.36, 0.06, 0.06, 0.06, 0.06, 0.06, 0.06, -0.05, -0.05, 0.0, 0.0, 0.0, 0.0, 0.0, 0.0, 0.05, 0.05, -0.06, -0.06, -0.06, -0.06, -0.06, -0.06, -2.39, -2.38, 0.0, 0.0, 2.36, 2.36, 0.06, 0.06, 0.07, 0.06, 0.06, 0.06, -0.04, -0.05, -0.0, -0.0, -0.0, -0.0, -0.0, -0.0, 0.01, 0.01, -0.03, -0.07, -0.06, -0.1, -0.05, -1.94, -2.25, -0.0, -0.03], "structure": {"cell_A": [[5.476, 0.0, 0.0], [0.0, 9.484, 0.0], [0.0, 0.0, 53.76]], "symbols": "Mg B B B B B B N B B B B B B N B B B B B B Mg Mg B B B B B B N B B B B B B N B B B B B B Mg Mg B B B B B B N B B B B B B N B B B B B B Mg Mg B B B B B B N B B B B B B N B B B B B B Mg Mg B B B B B B N B B B B B B N B B B B B B Mg Mg B B B B B B N B B B B B B N B B B B B B Mg O Al Co Co O O O O O O O Al Al Al Al Al Al O O O O O O O O Co Co Al Al Co Co O O O O O O O O Al Al Al Al Al Al O O O O O O O O Co Co Al Al Co Co O O O O O O O O Al Al Al Al Al Al O O O O O O O O Co Co Al Al Co Co O O O O O O O O Al Al Al Al Al Al O O O O O O O Co Co Al O", "substrate_atoms": 132, "positions_from_the_learned_potential_A": [[2.71, 4.75, 6.79], [3.55, 2.05, 6.89], [1.94, 2.05, 6.9], [2.74, 0.66, 6.9], [4.6, 2.66, 8.04], [0.87, 2.66, 8.04], [0.0, 4.17, 8.04], [2.74, 4.74, 8.86], [1.45, 4.0, 9.13], [4.03, 4.0, 9.13], [0.0, 1.49, 9.13], [4.02, 2.32, 9.74], [1.46, 2.32, 9.74], [2.74, 0.1, 9.74], [2.74, 1.58, 10.09], [0.88, 3.67, 10.79], [4.59, 3.67, 10.79], [0.0, 2.14, 10.79], [1.87, 4.24, 12.04], [3.61, 4.24, 12.04], [-0.0, 1.01, 12.04], [2.74, 1.58, 12.18], [5.48, 3.16, 13.34], [0.87, 0.5, 13.48], [4.6, 0.5, 13.48], [2.74, 3.74, 13.48], [1.85, 1.07, 14.74], [3.62, 1.07, 14.74], [2.74, 2.6, 14.74], [5.48, 3.16, 15.43], [4.19, 2.42, 15.77], [1.28, 2.42, 15.77], [5.48, 4.64, 15.77], [1.28, 0.74, 16.41], [4.19, 0.74, 16.41], [2.74, 3.26, 16.41], [0.0, 0.0, 16.75], [3.62, 2.09, 17.44], [1.85, 2.09, 17.44], [2.74, 0.56, 17.44], [4.6, 2.66, 18.69], [0.87, 2.66, 18.69], [-0.0, 4.17, 18.69], [0.0, 0.0, 18.84], [2.74, 1.58, 20.0], [0.87, 3.66, 20.14], [4.6, 3.66, 20.14], [5.48, 2.16, 20.14], [1.85, 4.23, 21.37], [3.61, 4.24, 21.38], [0.01, 1.01, 21.4], [2.75, 1.58, 22.11], [1.47, 0.83, 22.45], [4.03, 0.83, 22.45], [2.74, 3.07, 22.43], [1.27, 3.91, 23.03], [4.18, 3.91, 23.06], [0.01, 1.68, 23.05], [5.47, 3.16, 23.34], [0.9, 0.5, 24.14], [4.64, 0.51, 24.14], [2.72, 3.76, 24.11], [2.01, 1.1, 25.23], [3.62, 1.17, 25.29], [2.78, 2.54, 25.25], [0.47, 2.95, 25.37], [5.45, 0.01, 6.79], [0.81, 6.79, 6.89], [4.67, 6.79, 6.9], [0.0, 5.4, 6.9], [1.87, 7.4, 8.04], [3.61, 7.4, 8.04], [2.74, 8.91, 8.04], [0.0, 9.48, 8.86], [4.19, 8.74, 9.13], [1.29, 8.74, 9.13], [2.74, 6.23, 9.13], [1.28, 7.06, 9.74], [4.19, 7.06, 9.74], [0.0, 4.84, 9.74], [0.0, 6.32, 10.09], [3.62, 8.41, 10.79], [1.86, 8.41, 10.79], [2.74, 6.89, 10.79], [4.6, 8.98, 12.04], [0.87, 8.98, 12.04], [2.74, 5.75, 12.04], [0.0, 6.32, 12.18], [2.74, 7.9, 13.34], [3.61, 5.25, 13.48], [1.87, 5.25, 13.48], [-0.0, 8.48, 13.48], [4.59, 5.81, 14.74], [0.89, 5.81, 14.74], [5.48, 7.35, 14.74], [2.74, 7.9, 15.43], [1.45, 7.16, 15.77], [4.02, 7.16, 15.77], [2.74, 9.39, 15.77], [4.02, 5.48, 16.41], [1.45, 5.48, 16.41], [0.0, 8.0, 16.41], [2.74, 4.74, 16.75], [0.89, 6.83, 17.44], [4.59, 6.83, 17.44], [5.48, 5.3, 17.44], [1.87, 7.4, 18.69], [3.61, 7.4, 18.69], [2.74, 8.91, 18.69], [2.74, 4.74, 18.84], [5.48, 6.32, 20.0], [3.61, 8.41, 20.14], [1.87, 8.41, 20.14], [2.74, 6.9, 20.14], [4.59, 8.97, 21.41], [0.9, 8.97, 21.41], [2.72, 5.77, 21.37], [5.46, 6.33, 22.08], [4.17, 5.59, 22.39], [1.27, 5.59, 22.41], [0.0, 7.81, 22.45], [4.03, 8.64, 23.09], [1.48, 8.63, 23.11], [2.71, 6.44, 23.06], [2.75, 7.91, 23.42], [3.56, 5.28, 24.03], [1.82, 5.27, 24.06], [0.02, 8.47, 24.15], [4.51, 5.95, 25.17], [0.79, 5.8, 25.27], [0.02, 7.23, 25.27], [3.4, 8.41, 25.95], [1.7, 5.02, 46.97], [1.13, 4.1, 45.66], [2.17, 6.44, 45.86], [3.82, 2.14, 45.08], [2.54, 7.69, 44.57], [1.04, 5.36, 44.38], [5.33, 3.18, 44.78], [3.85, 0.41, 44.6], [2.3, 3.13, 44.65], [3.75, 5.42, 44.38], [1.01, 0.63, 44.47], [2.41, 4.6, 43.38], [3.58, 6.88, 43.35], [5.13, 4.66, 43.45], [5.14, 9.48, 43.44], [1.09, 2.18, 43.52], [2.4, 9.26, 43.7], [3.84, 8.49, 42.59], [1.02, 3.74, 42.52], [4.95, 6.11, 42.29], [1.03, 8.69, 42.4], [2.49, 6.03, 42.18], [2.31, 1.31, 42.38], [3.79, 3.93, 42.33], [5.31, 1.4, 42.31], [0.98, 6.99, 41.58], [3.76, 2.19, 41.57], [3.79, 5.34, 41.04], [1.09, 0.61, 41.11], [3.81, 8.5, 40.62], [1.06, 3.76, 40.6], [5.32, 9.36, 39.84], [3.81, 6.76, 39.83], [2.29, 9.36, 39.83], [2.58, 4.62, 39.84], [1.07, 2.02, 39.83], [5.03, 4.62, 39.83], [1.07, 6.91, 39.67], [3.81, 2.17, 39.67], [5.17, 6.12, 38.7], [1.07, 8.49, 38.71], [2.44, 6.12, 38.7], [2.44, 1.38, 38.7], [3.81, 3.75, 38.71], [5.17, 1.38, 38.7], [1.07, 0.6, 37.74], [3.81, 5.34, 37.74], [2.29, 7.63, 37.58], [3.81, 0.74, 37.58], [5.32, 7.63, 37.58], [5.03, 2.89, 37.58], [1.07, 5.48, 37.58], [2.58, 2.89, 37.58], [3.81, 8.49, 36.83], [1.07, 3.75, 36.83], [1.07, 6.91, 36.32], [3.81, 2.17, 36.32], [1.07, 0.6, 35.82], [3.81, 5.34, 35.82], [2.58, 1.46, 35.07], [1.07, 8.35, 35.07], [5.03, 1.46, 35.07], [5.32, 6.2, 35.07], [3.81, 3.6, 35.07], [2.29, 6.2, 35.07], [3.81, 8.49, 34.91], [1.07, 3.75, 34.91], [2.44, 7.7, 33.94], [3.81, 0.59, 33.94], [5.17, 7.7, 33.94], [5.17, 2.96, 33.94], [1.07, 5.33, 33.94], [2.44, 2.96, 33.94], [3.81, 2.18, 32.98], [1.07, 6.92, 32.98], [5.03, 9.21, 32.81], [1.07, 2.32, 32.82], [2.58, 9.21, 32.81], [2.29, 4.47, 32.81], [3.81, 7.06, 32.82], [5.32, 4.47, 32.81], [1.07, 0.58, 32.04], [3.8, 5.32, 32.07], [3.82, 8.49, 31.57], [1.06, 3.75, 31.6], [3.72, 2.1, 31.07], [1.01, 6.89, 31.08], [5.22, 3.07, 30.44], [3.74, 0.39, 30.24], [2.24, 2.98, 30.3], [2.58, 7.7, 30.37], [1.08, 5.15, 30.35], [5.03, 7.82, 30.3], [1.1, 0.61, 30.07], [3.76, 5.3, 30.15], [5.15, 9.28, 29.01], [0.82, 2.22, 29.28], [2.38, 9.09, 29.24], [2.38, 4.48, 29.17], [3.82, 6.91, 29.22], [5.19, 4.54, 29.27], [1.03, 3.68, 28.25], [3.73, 8.48, 28.1], [3.79, 3.85, 28.06], [5.18, 1.39, 28.16], [5.12, 6.08, 28.22], [1.11, 8.65, 28.09], [2.58, 6.03, 28.02], [3.91, 2.2, 27.09], [1.07, 7.01, 27.17], [3.97, 5.34, 27.08], [5.37, 4.79, 25.91]], "relaxed_positions_A": [[2.71, 4.75, 6.79], [3.55, 2.05, 6.89], [1.94, 2.05, 6.9], [2.74, 0.66, 6.9], [4.6, 2.66, 8.04], [0.87, 2.66, 8.04], [0.0, 4.17, 8.04], [2.74, 4.74, 8.86], [1.45, 4.0, 9.13], [4.03, 4.0, 9.13], [0.0, 1.49, 9.13], [4.02, 2.32, 9.74], [1.46, 2.32, 9.74], [2.74, 0.1, 9.74], [2.74, 1.58, 10.09], [0.88, 3.67, 10.79], [4.59, 3.67, 10.79], [0.0, 2.14, 10.79], [1.87, 4.24, 12.04], [3.61, 4.24, 12.04], [0.0, 1.01, 12.04], [2.74, 1.58, 12.18], [5.48, 3.16, 13.34], [0.87, 0.5, 13.48], [4.6, 0.5, 13.48], [2.74, 3.74, 13.48], [1.85, 1.07, 14.74], [3.62, 1.07, 14.74], [2.74, 2.6, 14.74], [5.48, 3.16, 15.43], [4.19, 2.42, 15.77], [1.28, 2.42, 15.77], [5.48, 4.64, 15.77], [1.28, 0.74, 16.41], [4.19, 0.74, 16.41], [2.74, 3.26, 16.41], [0.0, 0.0, 16.75], [3.62, 2.09, 17.44], [1.85, 2.09, 17.44], [2.74, 0.56, 17.44], [4.6, 2.66, 18.69], [0.87, 2.66, 18.69], [0.0, 4.17, 18.69], [0.0, 0.0, 18.84], [2.74, 1.58, 20.0], [0.87, 3.66, 20.14], [4.6, 3.66, 20.14], [5.48, 2.16, 20.14], [1.85, 4.24, 21.38], [3.61, 4.23, 21.38], [0.01, 1.02, 21.4], [2.75, 1.58, 22.09], [1.47, 0.84, 22.43], [4.03, 0.84, 22.44], [2.74, 3.07, 22.43], [1.27, 3.91, 23.05], [4.18, 3.9, 23.06], [0.01, 1.69, 23.05], [5.47, 3.17, 23.37], [0.92, 0.52, 24.13], [4.63, 0.51, 24.12], [2.71, 3.75, 24.1], [2.05, 1.17, 25.2], [3.69, 1.21, 25.33], [2.83, 2.62, 25.37], [0.31, 2.87, 25.43], [5.45, 0.01, 6.79], [0.81, 6.79, 6.89], [4.67, 6.79, 6.9], [0.0, 5.4, 6.9], [1.87, 7.4, 8.04], [3.61, 7.4, 8.04], [2.74, 8.91, 8.04], [0.0, 9.48, 8.86], [4.19, 8.74, 9.13], [1.29, 8.74, 9.13], [2.74, 6.23, 9.13], [1.28, 7.06, 9.74], [4.19, 7.06, 9.74], [0.0, 4.84, 9.74], [0.0, 6.32, 10.09], [3.62, 8.41, 10.79], [1.86, 8.41, 10.79], [2.74, 6.89, 10.79], [4.6, 8.98, 12.04], [0.87, 8.98, 12.04], [2.74, 5.75, 12.04], [0.0, 6.32, 12.18], [2.74, 7.9, 13.34], [3.61, 5.25, 13.48], [1.87, 5.25, 13.48], [0.0, 8.48, 13.48], [4.59, 5.81, 14.74], [0.89, 5.81, 14.74], [5.48, 7.35, 14.74], [2.74, 7.9, 15.43], [1.45, 7.16, 15.77], [4.02, 7.16, 15.77], [2.74, 9.39, 15.77], [4.02, 5.48, 16.41], [1.45, 5.48, 16.41], [0.0, 8.0, 16.41], [2.74, 4.74, 16.75], [0.89, 6.83, 17.44], [4.59, 6.83, 17.44], [5.48, 5.3, 17.44], [1.87, 7.4, 18.69], [3.61, 7.4, 18.69], [2.74, 8.91, 18.69], [2.74, 4.74, 18.84], [5.48, 6.32, 20.0], [3.61, 8.41, 20.14], [1.87, 8.41, 20.14], [2.74, 6.9, 20.14], [4.6, 8.97, 21.4], [0.9, 8.97, 21.41], [2.72, 5.77, 21.38], [5.46, 6.33, 22.08], [4.17, 5.59, 22.39], [1.27, 5.6, 22.4], [0.01, 7.81, 22.44], [4.04, 8.64, 23.08], [1.49, 8.64, 23.11], [2.72, 6.45, 23.06], [2.77, 7.91, 23.45], [3.58, 5.27, 24.02], [1.84, 5.28, 24.06], [0.03, 8.47, 24.14], [4.57, 5.96, 25.12], [0.84, 5.78, 25.31], [0.06, 7.25, 25.32], [3.39, 8.37, 25.76], [1.7, 5.03, 47.0], [1.14, 4.11, 45.69], [2.17, 6.45, 45.89], [3.83, 2.15, 45.11], [2.55, 7.7, 44.6], [1.04, 5.36, 44.41], [5.33, 3.19, 44.81], [3.85, 0.41, 44.63], [2.3, 3.13, 44.68], [3.75, 5.42, 44.4], [1.01, 0.64, 44.5], [2.41, 4.6, 43.41], [3.58, 6.89, 43.38], [5.13, 4.66, 43.48], [5.15, 9.48, 43.47], [1.09, 2.19, 43.55], [2.4, 9.27, 43.73], [3.85, 8.5, 42.61], [1.02, 3.74, 42.55], [4.96, 6.11, 42.32], [1.04, 8.69, 42.43], [2.5, 6.04, 42.21], [2.31, 1.31, 42.41], [3.8, 3.93, 42.36], [5.31, 1.4, 42.34], [0.98, 7.0, 41.61], [3.77, 2.2, 41.6], [3.8, 5.34, 41.07], [1.1, 0.62, 41.14], [3.81, 8.51, 40.65], [1.07, 3.76, 40.63], [5.33, 9.37, 39.86], [3.81, 6.77, 39.86], [2.3, 9.37, 39.86], [2.59, 4.62, 39.86], [1.07, 2.03, 39.86], [5.03, 4.62, 39.86], [1.07, 6.91, 39.7], [3.81, 2.17, 39.7], [5.18, 6.13, 38.73], [1.07, 8.5, 38.74], [2.44, 6.13, 38.73], [2.44, 1.39, 38.73], [3.81, 3.76, 38.74], [5.18, 1.39, 38.73], [1.07, 0.6, 37.77], [3.81, 5.34, 37.77], [2.3, 7.63, 37.6], [3.81, 0.74, 37.61], [5.33, 7.63, 37.6], [5.03, 2.89, 37.6], [1.07, 5.49, 37.61], [2.59, 2.89, 37.6], [3.81, 8.49, 36.86], [1.07, 3.75, 36.86], [1.07, 6.92, 36.35], [3.81, 2.18, 36.35], [1.07, 0.6, 35.85], [3.81, 5.34, 35.85], [2.59, 1.46, 35.1], [1.07, 8.35, 35.1], [5.03, 1.46, 35.1], [5.33, 6.2, 35.1], [3.81, 3.61, 35.1], [2.3, 6.21, 35.1], [3.81, 8.49, 34.94], [1.07, 3.75, 34.94], [2.44, 7.71, 33.97], [3.81, 0.6, 33.97], [5.18, 7.71, 33.97], [5.18, 2.97, 33.97], [1.07, 5.34, 33.97], [2.44, 2.97, 33.97], [3.81, 2.18, 33.01], [1.07, 6.92, 33.01], [5.03, 9.21, 32.84], [1.07, 2.33, 32.85], [2.59, 9.22, 32.84], [2.3, 4.47, 32.84], [3.81, 7.07, 32.85], [5.33, 4.47, 32.84], [1.08, 0.59, 32.02], [3.81, 5.33, 32.06], [3.81, 8.49, 31.57], [1.07, 3.75, 31.61], [3.71, 2.09, 31.09], [1.0, 6.89, 31.09], [5.22, 3.06, 30.45], [3.74, 0.39, 30.25], [2.23, 2.98, 30.31], [2.56, 7.71, 30.36], [1.07, 5.15, 30.35], [5.01, 7.81, 30.3], [1.09, 0.61, 30.04], [3.75, 5.3, 30.13], [5.13, 9.28, 28.99], [0.82, 2.21, 29.26], [2.37, 9.09, 29.21], [2.38, 4.47, 29.15], [3.8, 6.91, 29.21], [5.17, 4.52, 29.26], [1.01, 3.69, 28.26], [3.72, 8.45, 28.12], [3.79, 3.84, 28.07], [5.14, 1.4, 28.16], [5.1, 6.06, 28.21], [1.08, 8.62, 28.08], [2.57, 6.01, 27.99], [3.79, 2.1, 27.08], [1.03, 6.97, 27.21], [3.95, 5.3, 27.04], [5.41, 4.8, 25.94]], "largest_force_eV_per_A": 0.076}, "notes_on_the_results": {"warnings": ["Alone, the slab of MgB₉N has states deep in its gap, as a face that isn't fully reconstructed does. Its bare levels, the dipole and the work may therefore be far from a real surface's, and so may the line-up where the crystals hardly bond.", "In the slab of CoAl₂O₄, the elements' potentials have shifted from the bulk's by amounts that differ by 0.27 eV, and their mean places its edges.", "Alone, the slab of CoAl₂O₄ has states deep in its gap, as a face that isn't fully reconstructed does. Its bare levels, the dipole and the work may therefore be far from a real surface's, and so may the line-up where the crystals hardly bond.", "The joined cell has next to no gap in r²SCAN, so the offsets depend on how the states there are filled.", "Alone, the slab of CoAl₂O₄ has rearranged, moving an atom of Co by 1.4 Å. Its bare levels are that slab's, and the work is measured against it."]}, "run_times": ["structure search with the learned potential PET-MAD and D3 (244 atoms): 1,325 s on 16 vCPUs (AMD EPYC).", "r²SCAN+rVV10 potentials and edges of a bulk crystal in our DFT code, 2 runs (14 to 22 atoms): 4 to 10 s each on 16 vCPUs (AMD EPYC).", "HSE06 band edges of a bulk crystal in our DFT code, 2 runs (14 to 22 atoms): 10 to 35 s each on 16 vCPUs (AMD EPYC, Intel Xeon).", "r²SCAN+rVV10 relaxation of a slab in our DFT code, 5 runs (112 to 244 atoms): 277 to 2,703 s each on 16 vCPUs (Intel Xeon).", "r²SCAN+rVV10 single point of a slab in our DFT code, 5 runs (112 to 244 atoms): 41 to 833 s each on 16 vCPUs (Intel Xeon)."]}